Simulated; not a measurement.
{"formula": "Mn16GeC4", "space_group": "C2/m", "property": "magnetic ground state among collinear orders", "method": {"name": "r²SCAN", "program": "dft", "known_error": "On metals of V to Ni other than oxides and halides in our tests, it told rightly whether a magnet has a net moment or is an antiferromagnet in 82 of 96, made strong magnets' net moments 14% too large on average, and gave moments to 13 of 22 that have no magnetic order. Its competing phases and elements may have used any of our builds. Put on one zero, their energies agreed within 0.13 meV per atom in nine of ten, but about one magnetic run in fifty ended in another state."}, "notes": ["The moments are spins alone, and a site's is that within a sphere whose radius is about 0.4 of its atom's shortest bond.", "A label such as Mn1 counts that element's sites, in the structure's order.", "Plain r²SCAN's moments in the antiferromagnetic metals that we tested were about right where the measured ones are large, but 1 to 2 μB too high where those are about 2 μB or less. Plain r²SCAN also gives moments, small or large, to many metals that have no magnetic order.", "r²SCAN's large moments on Mn made several metals' volumes over 5% too large in our tests."], "caution": "Some of these results are doubtful; see the notes after them.", "values": {"magnetic_order": "antiferromagnetic", "kind_of_order_is_decided_in_this_method": true, "net_moment_μB_per_formula_unit": 0.0, "site_moments_μB": {"Mn1": [0.82, -0.82], "Mn2": [3.32, -3.32], "Mn3": [2.59, -2.59], "Mn4": [3.97, -3.97], "Mn5": [2.65, -2.65], "Mn6": [3.01, -3.01], "C": [0.06, -0.06]}, "list_of_orders": [{"order": "the ground state's order (spins opposed in all of the Mn6–Mn6 pairs at 2.41 Å, all of the Mn1–Mn6 pairs at 2.45 Å, all of the Mn1–Mn3 pairs at 2.50 Å, all of the Mn3–Mn5 pairs at 2.65 Å and all of the Mn1–Mn4 pairs at 2.66 Å)", "energy_meV_per_magnetic_atom": -154}, {"order": "spins opposed in none of the Mn6–Mn6 pairs at 2.41 Å and all of the Mn3–Mn5 pairs at 2.65 Å (2.6 to 3.8 μB on only 7/8 of the Mn)", "energy_meV_per_magnetic_atom": -85}, {"order": "spins opposed in all of the Mn6–Mn6 pairs at 2.41 Å, half of the Mn1–Mn6 pairs at 2.45 Å, half of the Mn1–Mn3 pairs at 2.50 Å, all of the Mn3–Mn5 pairs at 2.65 Å and half of the Mn1–Mn4 pairs at 2.66 Å", "energy_meV_per_magnetic_atom": -67}, {"order": "spins opposed in none of the Mn6–Mn6 pairs at 2.41 Å, all of the Mn1–Mn6 pairs at 2.45 Å, all of the Mn1–Mn3 pairs at 2.50 Å, none of the Mn3–Mn5 pairs at 2.65 Å and all of the Mn1–Mn4 pairs at 2.66 Å", "energy_meV_per_magnetic_atom": 0}]}, "structure": {"cell": {"a": 10.726, "b": 8.104, "c": 6.507, "beta": 120.81}, "sites": [["Mn", "4g", 0, 0.3265, 0], ["Mn", "4i", 0.1272, 0, 0.2281], ["Mn", "4i", 0.2864, 0, 0.7208], ["Mn", "4i", 0.4066, 0, 0.2415], ["Mn", "8j", 0.1184, 0.277, 0.4643], ["Mn", "8j", 0.1461, 0.1631, 0.8831], ["Ge", "2c", 0, 0, 0.5], ["C", "8j", 0.1956, 0.2505, 0.2253]], "relaxed_in": "r²SCAN", "starting_structure": "a guess, made by putting other elements into another crystal's structure, and relaxing or resizing it with learned potentials"}, "ground_state": {"method": "r²SCAN", "program": "dft", "energy_above_hull_meV_per_atom": 55}, "notes_on_the_results": {"notes": ["By their coarse meshes of k-points, the list's energies can be several meV off.", "Spins are opposed in all of the Mn6–Mn6 pairs at 2.41 Å and in all of the Mn1–Mn6 pairs at 2.45 Å.", "This is the lowest state found from 77 collinear starts. The list's distances and energies, per Mn, are from rougher runs with fewer k-points, on one structure close to the final one. With the two compared states relaxed and with the full k-points, this state lies 102 meV per Mn below the state that parallel spins led to. Some spins of a parallel start turned over by themselves, so there is no relaxed parallel state to compare with. The list leaves out further states, from −48 up."]}}